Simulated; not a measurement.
{"series": "Ordered monolayers: R = octadecyl; bare W(110); 4.72 molecules per nm²", "what_changes": "the head", "about": "These values are gathered from the members' own records, and the series may have further members that aren't given here. A pair of members is compared in the methods that have both. The methods disagree on it if two put it in opposite orders, each by more than any stated margin, and it's otherwise too close to tell if one is within that margin. Signs are counted likewise. A percentage is null where the mean size is within the margin. Agreement between methods doesn't show that they're right.", "quantities": [{"quantity": "the energy of the equation, per molecule, in eV", "methods_and_checks": ["Plane-wave PAW DFT in VASP 6.6.1, at 0 K with no vibrations. rev-vdW-DF2 relaxed the structures, and r²SCAN+rVV10, optB88-vdW and BEEF-vdW are single points on those. These calculations missed our marks against measured monolayers, as their changes of work function are off by 69 to 87%, mostly too negative, and their energies are unchecked. A second, harder search of 55 random layers found a packing over 0.1 eV lower for 3 of them, by up to 0.3 eV (16%). It moved their changes of work function, which depend strongly on the packing, by about 0.14 eV (12%) on average, and by up to 1.6 eV."], "members": [{"member": "R–COOH → RCOO* + ½ H₂", "note": "A carboxylate has bent over, and binds through its carbon too, with two single C–O bonds. Its dipole is unlike the upright form's.", "rev-vdW-DF2": -3.67, "r²SCAN+rVV10": -3.84, "optB88-vdW": -4.3}, {"member": "R–C≡CH → RCC* + ½ H₂", "rev-vdW-DF2": -5.16, "r²SCAN+rVV10": -5.48, "optB88-vdW": -5.57, "BEEF-vdW": -4.48}, {"member": "R–NH₂ → RNH₂*", "rev-vdW-DF2": -2.58, "r²SCAN+rVV10": -2.64, "optB88-vdW": -3.18, "BEEF-vdW": -2.06}, {"member": "R–OH → RO* + ½ H₂", "rev-vdW-DF2": -2.97, "r²SCAN+rVV10": -3.07, "optB88-vdW": -3.6, "BEEF-vdW": -2.4}, {"member": "R–PO(OH)₂ → RPO₃* + H₂", "rev-vdW-DF2": -4.89, "r²SCAN+rVV10": -5.07, "optB88-vdW": -5.63, "BEEF-vdW": -4.17}, {"member": "R–PO(OH)₂ → RPO₃H* + ½ H₂", "rev-vdW-DF2": -4.3, "r²SCAN+rVV10": -4.54, "optB88-vdW": -5.0, "BEEF-vdW": -3.5}, {"member": "R–SH → RS* + ½ H₂", "rev-vdW-DF2": -3.86, "r²SCAN+rVV10": -4.06, "optB88-vdW": -4.37, "BEEF-vdW": -3.26}, {"member": "R–SO₃H → RSO₃* + ½ H₂", "rev-vdW-DF2": -3.98, "r²SCAN+rVV10": -4.23, "optB88-vdW": -4.69, "BEEF-vdW": -3.3}]}, {"quantity": "the change of work function, in eV", "methods_and_checks": ["Plane-wave PAW DFT in VASP 6.6.1, at 0 K with no vibrations. rev-vdW-DF2 relaxed the structures, and r²SCAN+rVV10, optB88-vdW and BEEF-vdW are single points on those. These calculations missed our marks against measured monolayers, as their changes of work function are off by 69 to 87%, mostly too negative, and their energies are unchecked. A second, harder search of 55 random layers found a packing over 0.1 eV lower for 3 of them, by up to 0.3 eV (16%). It moved their changes of work function, which depend strongly on the packing, by about 0.14 eV (12%) on average, and by up to 1.6 eV."], "members": [{"member": "R–COOH → RCOO* + ½ H₂", "note": "A carboxylate has bent over, and binds through its carbon too, with two single C–O bonds. Its dipole is unlike the upright form's.", "rev-vdW-DF2": -1.18, "r²SCAN+rVV10": -1.29, "optB88-vdW": -1.09}, {"member": "R–C≡CH → RCC* + ½ H₂", "rev-vdW-DF2": -1.14, "r²SCAN+rVV10": -1.25, "optB88-vdW": -1.08, "BEEF-vdW": -1.04}, {"member": "R–NH₂ → RNH₂*", "rev-vdW-DF2": -2.93, "r²SCAN+rVV10": -3.11, "optB88-vdW": -2.93, "BEEF-vdW": -2.92}, {"member": "R–OH → RO* + ½ H₂", "rev-vdW-DF2": -2.38, "r²SCAN+rVV10": -2.49, "optB88-vdW": -2.36, "BEEF-vdW": -2.32}, {"member": "R–PO(OH)₂ → RPO₃* + H₂", "rev-vdW-DF2": -1.73, "r²SCAN+rVV10": -1.75, "optB88-vdW": -1.66, "BEEF-vdW": -1.58}, {"member": "R–PO(OH)₂ → RPO₃H* + ½ H₂", "rev-vdW-DF2": -3.16, "r²SCAN+rVV10": -3.25, "optB88-vdW": -3.13, "BEEF-vdW": -3.04}, {"member": "R–SH → RS* + ½ H₂", "rev-vdW-DF2": -2.16, "r²SCAN+rVV10": -2.27, "optB88-vdW": -2.12, "BEEF-vdW": -2.05}, {"member": "R–SO₃H → RSO₃* + ½ H₂", "rev-vdW-DF2": -3.45, "r²SCAN+rVV10": -3.58, "optB88-vdW": -3.42, "BEEF-vdW": -3.32}]}]}